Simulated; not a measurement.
{"property": "nucleation of a metal on a surface: a small cluster, flat against heaped", "metal": "Ag", "atoms": 3, "substrate": "monolayer MoSe₂", "series": ["Ag clusters on monolayer MoSe₂, by the number of atoms", "Clusters of 3 atoms on monolayer MoSe₂, by the metal", "Clusters of 3 Ag atoms, by the substrate"], "slab": "It's one free-standing layer. Its cell has 48 atoms.", "method": "Plane-wave PAW DFT, with a dipole correction, a 2×2 k-mesh and 0.03 eV of Gaussian smearing, from which the energies are extrapolated to none. r²SCAN+rVV10 (cutoff 450 eV) chose the structures. PBEsol (420 eV) and rev-vdW-DF2 (420 eV) relaxed those again wherever they give a value, with no wider search. Each of these has its own lattice constant. In the DFT code each final energy had a search for lower electronic states with collinear spins, which doesn't try every magnetic order. There is no spin–orbit, zero-point or thermal term, and no vibrations were calculated. The free atom is in each method's lowest state, which needn't be the real atom's.", "search": "The learned potentials PET-MAD-S v1.6.0 and PET-OMat-S v1.0.0 (with D3) and a third one relaxed 370 random, grown and altered starts, and any that split or came within 4.3 Å of its periodic image was dropped. r²SCAN+rVV10 at 450 eV on a 1×1 k-mesh shifted off Γ began to relax 14 of their low structures, and went on with 8, of which 4 had the full settings. A potential also chose some of the relaxations' steps, but every structure here ends on DFT's own forces (at most 0.06 eV/Å, or 0.08 in the other relaxed methods).", "definitions": "A cluster is heaped if an atom sits on top of others, or stands over 1.2 Å above one and clearly further from the slab, so an upright one counts. Any other is called flat, and can be tilted, puckered or even three-dimensional. Either may be a saddle. One under which a bond of the slab has parted counts apart, as reacted. Reactions, alloying and defects weren't searched for. But for their difference, the energies are of the lower of flat and heaped, and a positive binding is a gain.", "known_errors": "This method missed our own marks against measurements. In r²SCAN+rVV10, dimers' binding on metals had a median error of 47% (0.09 eV; always guessing the measured median gives 34%), too strong in 6 of 14, with the right sign in 10 of 11 changes over 0.1 eV. Lone atoms' binding, nearly all on metals, had a median error of 26% (0.53 eV; always guessing the measured median gives 15%), too strong in 21 of 26, with the right sign in 48 of 62 changes over 0.1 eV. Whether the flat cluster of six is the lower gave the observed wetting in 50 of 59 pairs, and wrongly said 'wets' in 9 and 'does not wet' in 0, while guessing that metals alone are wetted gets 50. No nitride, silica or passivated face was among these. A search of twice the effort from another seed, on 25 random pairs of this sort, ended over 0.1 eV lower for 8 of 129 structures and as much higher for 1 (by at most 1.2 eV, or 11% of that one's binding against free atoms). It found 6 forms that the first hadn't, and missed 3. With a denser mesh (and a metal one layer thicker) or a wider sheet, the binding per atom of 12 clusters of four against free atoms moved by at most 0.09 eV (2%). Heaped less flat moved by at most 0.11 eV (10% of its mean size), but for one case whose new search missed the lowest heap, by 2.0 eV.", "doubts": ["Some of these results are doubtful; see the notes after them."], "energies_eV": {"heaped less flat, for the whole cluster (positive if flat is lower)": {"r²SCAN+rVV10": -0.21, "PBEsol": -0.27, "rev-vdW-DF2": -0.23}, "binding per atom, against lone adatoms": {"r²SCAN+rVV10": 0.71, "PBEsol": 0.72, "rev-vdW-DF2": 0.67}, "binding of the last atom, against a lone adatom": {"r²SCAN+rVV10": 1.08, "PBEsol": 1.06, "rev-vdW-DF2": 0.94}, "energy per atom over the bulk metal": {"r²SCAN+rVV10": 1.62, "PBEsol": 1.55, "rev-vdW-DF2": 1.4}, "binding per atom, against free atoms": {"r²SCAN+rVV10": 1.55, "PBEsol": 1.53, "rev-vdW-DF2": 1.36}}, "agreement_on_the_sign": {"heaped less flat, for the whole cluster (positive if flat is lower)": "all 3 methods agree", "binding per atom, against lone adatoms": "all 3 methods agree"}, "structures_in_r²SCAN+rVV10": {"surface_cell_ang": [[13.22, 0.0], [6.61, 11.44]], "flat": {"shape": "planar", "raised_atoms": 0, "distances_between_neighbours_ang": [2.62, 2.72, 2.73], "each_atom's_nearest_in_the_slab_ang": ["Se 2.81", "Se 2.81, Se 3.17", "Se 2.80, Se 3.11, Se 3.13"], "heights_over_the_clean_slab's_highest_atom_but_H_ang": [2.54, 2.47, 2.32], "largest_move_of_a_slab_atom_but_H_ang": 0.06, "bader_charge_e": 0.43, "atoms'_Hirshfeld_moments_muB": [0.1, 0.1, 0.2], "moment_of_the_cell_muB": 1.0, "highest_filled_and_lowest_empty_level_on_the_mesh_from_the_vacuum_eV": [-3.88, -3.73], "binding_within_the_cluster_lifted_off_and_frozen_eV": 2.86, "binding_of_that_frozen_cluster_to_the_slab_eV": 1.59, "distance_to_its_periodic_image_ang": 10.5, "atoms_from_its_middle_ang": ["Ag 1.34 -0.75 0.10", "Ag -1.28 -0.84 0.02", "Ag -0.06 1.59 -0.12"], "nearest_slab_atoms_ang": ["Se -0.08 3.24 -2.38", "Se -1.77 0.39 -2.45", "Se 1.60 0.39 -2.46", "Se -0.09 -2.48 -2.42"]}, "heaped": {"shape": "planar", "raised_atoms": 1, "distances_between_neighbours_ang": [2.62, 2.63, 2.77], "each_atom's_nearest_in_the_slab_ang": ["Se 4.76", "Se 2.67", "Se 2.66"], "heights_over_the_clean_slab's_highest_atom_but_H_ang": [4.46, 2.25, 2.21], "largest_move_of_a_slab_atom_but_H_ang": 0.03, "bader_charge_e": 0.37, "atoms'_Hirshfeld_moments_muB": [0.0, 0.1, 0.1], "moment_of_the_cell_muB": 1.0, "highest_filled_and_lowest_empty_level_on_the_mesh_from_the_vacuum_eV": [-3.6, -3.43], "binding_within_the_cluster_lifted_off_and_frozen_eV": 2.88, "binding_of_that_frozen_cluster_to_the_slab_eV": 1.78, "distance_to_its_periodic_image_ang": 10.8, "atoms_from_its_middle_ang": ["Ag -0.03 0.01 1.49", "Ag 1.19 -0.74 -0.72", "Ag -1.16 0.73 -0.76"], "nearest_slab_atoms_ang": ["Se -2.48 1.42 -2.97", "Se 2.47 -1.44 -2.95", "Se 0.83 1.43 -2.98", "Se -0.83 -1.46 -2.98"]}}, "lone_adatom": {"binding_against_the_free_atom_eV": {"r²SCAN+rVV10": 0.84, "PBEsol": 0.82, "rev-vdW-DF2": 0.7}, "in_r²SCAN+rVV10": {"each_atom's_nearest_in_the_slab_ang": ["Se 2.81, Se 2.81, Se 2.82"], "heights_over_the_clean_slab's_highest_atom_but_H_ang": [2.08], "largest_move_of_a_slab_atom_but_H_ang": 0.02, "bader_charge_e": 0.2, "atoms'_Hirshfeld_moments_muB": [0.4], "moment_of_the_cell_muB": 1.0, "highest_filled_and_lowest_empty_level_on_the_mesh_from_the_vacuum_eV": [-4.29, -3.9]}}, "free_atom's_unpaired_electrons": {"r²SCAN+rVV10": 1.0, "PBEsol": 1.0, "rev-vdW-DF2": 1.0, "HSE06+D3(BJ)": 1.0}, "bulk_metal_cohesive_energy_eV": {"r²SCAN+rVV10": 3.17, "PBEsol": 3.09, "rev-vdW-DF2": 2.77}, "clean_slab_in_r²SCAN+rVV10": {"band_edges_from_the_vacuum_on_a_3x3_mesh_through_Gamma_eV": [-5.58, -4.01]}, "other_runs": "Those of the lone adatom, the clean slab and the other references are in this pair's record of two atoms, and each smaller cluster's in its own.", "notes_on_the_results": {"doubts": ["The program questioned the state or energy of the flat cluster in r²SCAN+rVV10 (unconfirmed_state), the heaped cluster in r²SCAN+rVV10 (unconfirmed_state), the heaped cluster in PBEsol (unconfirmed_state) and the heaped cluster in rev-vdW-DF2 (unconfirmed_state)."]}, "run_times": ["relaxations with a learned potential, and not DFT, 4 runs (51 atoms): 1 to 9 s each on one shared H100.", "search for a cluster's structures on the learned potential PET-MAD-S v1.6.0 (51 atoms): 178 s on 8 vCPUs (Intel Xeon).", "search for a cluster's structures on the learned potential PET-OMat-S v1.0.0 (51 atoms): 154 s on 8 vCPUs (Intel Xeon).", "r²SCAN+rVV10 points of a first look at a cluster, in the DFT code, 7 runs (51 atoms): 78 to 230 s each on 8 vCPUs (AMD EPYC, AMD EPYC 9755, Intel Xeon).", "r²SCAN+rVV10 points of a first look at a cluster (first steps chosen on PET-MAD-S v1.6.0, corrected to them), in the DFT code, 2 runs (51 atoms): 117 to 280 s each on 8 vCPUs (AMD EPYC 9755, Intel Xeon).", "r²SCAN+rVV10 points of a first look at a cluster (first steps chosen on PET-OMat-S v1.0.0, corrected to them), in the DFT code, 5 runs (51 atoms): 101 to 183 s each on 8 vCPUs (AMD EPYC, AMD EPYC 9755, Intel Xeon).", "r²SCAN+rVV10 points that relax a cluster, in the DFT code, 4 runs (51 atoms): 71 to 196 s each on 8 vCPUs (AMD EPYC, Intel Xeon).", "r²SCAN+rVV10 points that relax a cluster (first steps chosen on PET-MAD-S v1.6.0, corrected to them), in the DFT code (51 atoms): 107 s on 8 vCPUs (Intel Xeon).", "r²SCAN+rVV10 points that relax a cluster (first steps chosen on PET-OMat-S v1.0.0, corrected to them), in the DFT code, 2 runs (51 atoms): 48 to 103 s each on 8 vCPUs (AMD EPYC).", "r²SCAN+rVV10 points that relax a cluster, with the search for lower states, in the DFT code, 3 runs (51 atoms): 868 to 1,493 s each on 16 vCPUs (Intel Xeon).", "r²SCAN+rVV10 points that relax a cluster, with the search for lower states (first steps chosen on PET-OMat-S v1.0.0, corrected to them), in the DFT code (51 atoms): 645 s on 16 vCPUs (Intel Xeon).", "PBEsol points that relax a cluster, with the search for lower states, in the DFT code, 2 runs (51 atoms): 193 to 417 s each on 16 vCPUs (AMD EPYC, Intel Xeon).", "rev-vdW-DF2 points that relax a cluster, with the search for lower states, in the DFT code, 2 runs (51 atoms): 225 to 479 s each on 16 vCPUs (AMD EPYC).", "r²SCAN+rVV10 single points of a cluster lifted off its slab, with the search for lower states, in the DFT code, 2 runs (3 atoms): 111 to 167 s each on 8 vCPUs (Intel Xeon)."]}